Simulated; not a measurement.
{"title": "The binding of Pt–C pairs in NiSi", "host": {"structure": "MnP type", "space_group": "Pnma (62)", "sites_in_the_supercell": 96, "its_shortest_side_Å": 11.1}, "method": "Plane-wave PAW DFT in VASP 6.6.1, at 0 K and with no zero-point energy, in one periodic supercell of the ideal crystal. The learned potential PET-MAD proposed starts, and r²SCAN relaxed them. PBEsol and RPBE are single points on those structures, scaled to each one's own volume, and might themselves prefer others. All three share r²SCAN's corrections for a denser k-mesh and for elastic images. Relaxations were at a fixed lattice, at 420 eV on a 3×3×3 Γ-centred mesh. The pairs' began shaken, and any symmetry that they nearly ended with was then made exact. The guests' values are from final single points at 500 eV, on a 4×4×4 shifted mesh, with Gaussian smearing of 0.2 eV extrapolated to none. The denser mesh is 6×6×6 shifted, with r²SCAN's density held, so VASP warns of its stress and forces, which aren't used. The ratios of the host's axes are r²SCAN's in our DFT code, another code. The potential relaxed 25 placings of the pair, and r²SCAN 4 of those: the nearest few, and the potential's lowest. So a lower form, or a bound one further apart, can have been missed. Sites are compared without the correction for images, in the limit where the host is rich in Si, and another composition can favour another site. No run with a guest had spin.", "definitions": "A binding energy is the total energy of the two lone guests' cells, less that of the pair's cell and the perfect one, so it's positive where they attract. It's corrected for each cell's elastic energy with its periodic images, by point dipoles in an anisotropic continuum, from r²SCAN's stresses and stiffness in all three methods. Each guest is on the site that r²SCAN found lowest for it alone, of those listed as tried, and may shift in a pair. Only the lowest place of each sort is given, and another, such as a second kind of void, can lie within 0.03 eV. The host lacks only the atoms that the guests replace. No further vacancy, antisite or third guest takes part, and nothing precipitates, though any of those may lie far lower. Spins are collinear, with no spin–orbit coupling. A relaxation volume is that by which the free crystal would swell, and a moment is that in the atom's own sphere. A guest's neighbours are the host's atoms up to 0.35 Å beyond its nearest. A lone guest's offset of under 0.1 Å from its site may only be left from a shaken start.", "lab_check": "Pairs in compounds haven't been checked against measurements.", "known_errors": "The cell's size is probably the largest error. Going from 108 to 256 atoms moved r²SCAN's binding energy of the closest pair by 0.004 eV (2%) for Al–Al in Cu and 0.005 (10%) for Cu–Cu in Al, but by 0.08 (48%) for Ti–O in Al, whose greatest fell by 0.06 (60%). So one of under about 0.1 eV may be the cell's, even where the methods agree. Relaxing at the coarser settings can leave 0.02 eV, which is 20% of a weak binding of 0.1 eV. In five cases, denser meshes moved r²SCAN's by up to 0.024 eV (at most 14% of a case's largest), and the other two methods', with the shared correction, by up to 0.04 (at most 42%). In two, a higher cutoff with harder datasets moved them by up to 0.008 eV (5%). Those tests moved a lone guest's relaxation volume by up to 1.3 Å³ (20%). A harder search with the same potential, from another seed, found no lower pair in 6 of 6 cases. All these tests were in Al or Cu, but for one of the self-consistent mesh in Mo. Halving the smearing moves a binding energy by 0.005 eV on average (5% of a weak one), and by up to 0.025. No second code has repeated these values.", "host's_volume_per_atom_Å³": {"r²SCAN": 11.9, "PBEsol": 11.84, "RPBE": 12.47}, "lone_guests_in_r²SCAN": {"Pt": {"site": "in place of Ni", "other_sites_tried_eV_above_it": {"in place of Si": 2.3, "started between the sites, but a host atom then left its own site": 1.84}, "neighbours_Å": "1 Si at 2.36, 2 Si at 2.40, 3 Si at 2.48, 1 Ni at 2.65, 1 Ni at 2.69", "off_its_site_Å": 0.03, "Bader_charge": -1.63, "relaxation_volume_Å³": 7.1, "principal_elastic_dipoles_eV": [7.5, 7.9, 8.6]}, "C": {"site": "off-centre in a vacancy of Ni", "other_sites_tried_eV_above_it": {"in place of Si": 0.79, "between the sites": 0.66}, "neighbours_Å": "3 Si at 1.89, 1 Ni at 2.00, 1 Si at 2.09", "off_its_site_Å": 0.91, "Bader_charge": -2.54, "relaxation_volume_Å³": 1.5, "principal_elastic_dipoles_eV": [-6.4, -0.8, 10.6]}}, "pairs": [{"distance_Å": 3.28, "binding_energy_eV": {"r²SCAN": 0.303, "PBEsol": 0.254, "RPBE": 0.26}, "of_which_the_corrections_eV": {"for_images": 0.002, "to_the_densest_mesh": -0.001}, "r²SCAN": {"their_sites'_distance_Å": 2.65, "shared_neighbours": 1, "change_in_relaxation_volume_Å³": 0.2, "host's_largest_move_Å": 0.63, "Pt": {"neighbours_Å": "1 Si at 2.33, 2 Si at 2.39, 1 Si at 2.45, 2 Si at 2.50", "off_its_site_Å": 0.06, "Bader_charge": -1.72}, "C": {"neighbours_Å": "3 Si at 1.89, 1 Ni at 1.98, 1 Si at 2.11", "off_its_site_Å": 0.94, "Bader_charge": -2.52}}}, {"distance_Å": 3.37, "binding_energy_eV": {"r²SCAN": -0.092, "PBEsol": -0.088, "RPBE": -0.06}, "of_which_the_corrections_eV": {"for_images": -0.006, "to_the_densest_mesh": 0.001}, "r²SCAN": {"their_sites'_distance_Å": 2.69, "shared_neighbours": 1, "change_in_relaxation_volume_Å³": 0.5, "host's_largest_move_Å": 0.57, "Pt": {"neighbours_Å": "2 Si at 2.38, 1 Si at 2.40, 1 Si at 2.41, 1 Si at 2.43, 1 Si at 2.45, 1 Ni at 2.63, 1 Ni at 2.65, 1 Ni at 2.69", "off_its_site_Å": 0.13, "Bader_charge": -1.77}, "C": {"neighbours_Å": "2 Si at 1.89, 1 Si at 1.90, 1 Ni at 1.99, 1 Si at 2.06", "off_its_site_Å": 0.93, "Bader_charge": -2.55}}}, {"distance_Å": 3.4, "binding_energy_eV": {"r²SCAN": 0.11, "PBEsol": 0.093, "RPBE": 0.097}, "of_which_the_corrections_eV": {"for_images": 0.004, "to_the_densest_mesh": -0.002}, "r²SCAN": {"their_sites'_distance_Å": 3.85, "shared_neighbours": 2, "change_in_relaxation_volume_Å³": 0.0, "host's_largest_move_Å": 0.61, "Pt": {"neighbours_Å": "1 Si at 2.38, 1 Si at 2.41, 1 Si at 2.43, 1 Si at 2.44, 1 Si at 2.47, 1 Si at 2.51, 1 Ni at 2.65, 1 Ni at 2.70", "off_its_site_Å": 0.07, "Bader_charge": -1.6}, "C": {"neighbours_Å": "2 Si at 1.88, 1 Si at 1.90, 1 Ni at 2.00, 1 Si at 2.06", "off_its_site_Å": 0.91, "Bader_charge": -2.57}}}, {"distance_Å": 3.47, "binding_energy_eV": {"r²SCAN": 0.115, "PBEsol": 0.097, "RPBE": 0.099}, "of_which_the_corrections_eV": {"for_images": -0.003, "to_the_densest_mesh": 0.0}, "r²SCAN": {"their_sites'_distance_Å": 3.34, "shared_neighbours": 1, "change_in_relaxation_volume_Å³": 0.0, "host's_largest_move_Å": 0.62, "Pt": {"neighbours_Å": "1 Si at 2.37, 1 Si at 2.39, 1 Si at 2.40, 1 Si at 2.46, 1 Si at 2.47, 1 Si at 2.49, 1 Ni at 2.68, 2 Ni at 2.70", "off_its_site_Å": 0.03, "Bader_charge": -1.65}, "C": {"neighbours_Å": "1 Si at 1.88, 2 Si at 1.89, 1 Ni at 2.00, 1 Si at 2.09", "off_its_site_Å": 0.92, "Bader_charge": -2.55}}}], "greatest_binding_energy_of_these_eV": {"r²SCAN": 0.303, "PBEsol": 0.254, "RPBE": 0.26}, "the_methods'_agreement": {"the_closest_form": "attracts in r²SCAN, PBEsol and RPBE", "each_method's_lowest_form": "attracts in r²SCAN, PBEsol and RPBE", "methods_that_prefer_another_form_than_r²SCAN's_by_over_0.02_eV": "none"}, "pairing_constant": {"about": "The number of pairs over the product of the lone guests' numbers, all three counted per host atom, in a dilute solution at equilibrium. It's summed over the listed forms that bind, each by its number of orientations, and has no vibrational or magnetic entropy, so it's good only to an order of magnitude at best. It's less sure where a lone guest rattles on its site, as F does in Cu, whose 24 orientations could as well count as one. The guests may not move fast enough to reach it.", "log10_at_100_°C": {"r²SCAN": 4.4, "PBEsol": 3.7, "RPBE": 3.8}, "log10_at_400_°C": {"r²SCAN": 2.6, "PBEsol": 2.3, "RPBE": 2.3}}, "atoms_near_r²SCAN's_lowest_pair_Å": "Pt 0.00 0.00 0.00; C -3.28 0.00 0.08; Si -3.60 0.00 1.94; Si -3.55 1.72 -0.66; Si -3.55 -1.72 -0.66; Ni -5.25 0.00 -0.15; Si -1.82 0.00 -1.45; Si -0.94 1.78 1.29; Si -0.94 -1.78 1.29; Si 0.94 0.00 2.26; Si 1.70 1.71 -0.68; Si 1.70 -1.71 -0.68; Ni 2.61 0.00 0.63; Ni -0.06 1.69 -2.15; Ni -0.06 -1.69 -2.15; Ni -2.57 1.82 2.82; Ni -2.57 -1.82 2.82; Ni 0.06 -3.38 -0.06; Ni 0.06 3.38 -0.06; Si -6.03 1.65 1.19; Si -6.03 -1.65 1.19; Ni -2.62 1.67 -2.81; Ni -2.62 -1.67 -2.81", "doubts": ["Some of these results are doubtful; see the notes after them."], "notes_on_the_results": {"doubts": ["Alone, C is in effect an interstitial bound to a vacancy, so part of a binding may be to the vacancy.", "r²SCAN's binding energy is still +0.12 eV in the farthest form, so further shells, and the guests' periodic images, may matter too."]}, "run_times": ["a reference's energy against its size, by r²SCAN in VASP, 3 runs (4 to 8 atoms): 200 to 847 s each on 32 vCPUs (AMD EPYC).", "a reference's energy against its size, by PBEsol in VASP (8 atoms): 581 s on 32 vCPUs (AMD EPYC).", "a reference's energy against its size, by RPBE in VASP (8 atoms): 678 s on 32 vCPUs (AMD EPYC).", "a relaxation by r²SCAN at the quick settings, in VASP, 19 runs (96 to 97 atoms): 2,060 to 14,812 s each on 32 vCPUs (AMD EPYC, Intel Xeon).", "the strained host, for its stiffness, by r²SCAN in VASP, 6 runs (8 atoms): 1,081 to 1,292 s each on 32 vCPUs (AMD EPYC).", "tests of the perfect cell for a distortion and a moment, by r²SCAN in VASP (96 atoms): 10,578 s on 32 vCPUs (AMD EPYC).", "a single point by r²SCAN at the final settings, and on a denser mesh with its density held, in VASP, 11 runs (96 to 97 atoms): 3,361 to 18,163 s each on 32 vCPUs (AMD EPYC, Intel Xeon).", "a search with the learned potential PET-MAD, 11 runs: 27 to 223 s each on 8 vCPUs (AMD EPYC, Intel Xeon).", "a single point by PBEsol at the final settings, in VASP, 7 runs (96 atoms): 637 to 2,407 s each on 32 vCPUs (AMD EPYC, Intel Xeon).", "a single point by RPBE at the final settings, in VASP, 7 runs (96 atoms): 925 to 3,121 s each on 32 vCPUs (AMD EPYC, Intel Xeon)."]}